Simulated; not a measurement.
{"series": "The size of Be on a site of Si in crystals with a gap, at the charge -1", "what_changes": "the host", "about": "These values are gathered from the members' own records, and the series may have further members that aren't given here. A pair of members is compared in the methods that have both. The methods disagree on it if two put it in opposite orders, each by more than any stated margin, and it's otherwise too close to tell if one is within that margin. Signs are counted likewise. A percentage is null where the mean size is within the margin. Agreement between methods doesn't show that they're right.", "quantities": [{"quantity": "the relaxation volume with the Fermi level tied to the valence band's edge, in Å³", "methods_and_checks": ["Plane-wave PAW DFT, from supercells' stresses, with each method on its own lattice. Against measurements, and as a share of their mean size, HSE06 missed the volumes of 12 dopants in Si, Ge, GaAs and diamond by 20% on average, the pressure shifts of 16 levels in Si, Ge, GaAs and InP by 19%, and the traceless dipoles of 6 defects in Si and diamond by 26%, with every clear sign right. Most of those levels' shifts are largely the band's own. No other host was checked, and so no oxide or nitride."], "members": [{"member": "3C-SiC", "HSE06": 0.1, "DD-r²SCAN": 0.3, "r²SCAN": -0.1}, {"member": "4H-SiC", "HSE06": 0.0, "DD-r²SCAN": 0.2, "r²SCAN": -0.3}, {"member": "silicon", "HSE06": -6.5, "DD-r²SCAN": -6.4, "r²SCAN": -6.8}, {"member": "α-quartz", "note": "This volume may depend on the supercell."}]}]}